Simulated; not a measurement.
{"formula": "Ti2Pd3Ag", "space_group": "P4mm", "property": "orbital make-up of the electronic states", "method": {"name": "r²SCAN, with Löwdin's projections of the states", "program": "our DFT code", "known_error": "In our tests on 61 crystals, our DFT code and VASP agreed within 0.05 eV on a centre and 1 point on a share nine times in ten, but another choice of orbitals often changes a share by 10 to 60% of itself, and typically moves a centre by 0.1 eV, or by 0.3 for an early metal's d and 0.7 for a metal's p."}, "notes": ["Our DFT code projects the states on free atoms' orbitals, made orthogonal by Löwdin's method, and our own script averages over energy, so counts and shares are approximate.", "A shell's centre is the mean energy of the middle 80% of its filled states, over all its element's atoms, and its marks are the means around their 10% and 90% points. Its count includes its share of the bonds, so a formally empty shell has one too.", "Energies are from the Fermi level, and states are counted down to −12 eV, or −17 for Ti 3d. A shell may have gaps between its marks, so its centre is a mean and needn't be a level. Weight in a distant band can pull a mark far out, and the centre too.", "Densities of states are of both spins, and are converged to about 5%, except beside narrow peaks and in dips. Those at the Fermi level are averaged over about 0.1 eV, so beside a steep edge they take in its tail.", "The rest of the states lies in shells that aren't named, such as most elements' outer s, or in no orbital, as between the atoms. Most metals' empty p shells aren't projected on, so their neighbours' counts and shares take in part of that weight."], "values": {"filled_shells": {"Ti 3d": {"electrons_per_atom": 2.7, "centre_eV": -2.13, "lower_mark_eV": -5.0, "upper_mark_eV": -0.4}, "Pd 4d": {"electrons_per_atom": 9.3, "centre_eV": -3.38, "lower_mark_eV": -5.0, "upper_mark_eV": -1.8}, "Ag 4d": {"electrons_per_atom": 9.7, "centre_eV": -5.26, "lower_mark_eV": -6.0, "upper_mark_eV": -3.3}}, "states_at_the_fermi_level_per_eV_per_atom": 0.36, "mean_states_per_eV_per_atom_in_ranges_from_the_fermi_level": {"−1.5 to 0 eV": 0.62, "−0.3 to 0 eV": 0.45, "0 to 0.3 eV": 0.42, "0 to 1.5 eV": 1.03}, "shares_at_the_fermi_level_percent": {"Ti 3d": 54, "Pd 4d": 13, "Ag 4d": 1, "the rest": 32}, "states_at_the_fermi_level_per_eV_per_atom_of_its_element": {"Ti 3d": 0.58, "Pd 4d": 0.095, "Ag 4d": 0.023}}, "structure": {"cell": {"a": 3.298, "c": 8.615}, "sites": [["Ti", "1a", 0, 0, 0], ["Ti", "1b", 0.5, 0.5, 0.5228], ["Pd", "1a", 0, 0, 0.3609], ["Pd", "1a", 0, 0, 0.6777], ["Pd", "1b", 0.5, 0.5, 0.8608], ["Ag", "1b", 0.5, 0.5, 0.183]], "relaxed_in": "r²SCAN", "starting_structure": "a guess, made by putting other elements into a known structure and scaling its cell"}, "ground_state": {"method": "r²SCAN", "program": "our DFT code", "energy_above_hull_meV_per_atom": 1, "magnetic_order": "none"}, "notes_on_the_results": {"notes": ["Within 1.5 eV of the Fermi level the density of states, per eV and atom and averaged over about 0.1 eV, is highest (2.15) at +1.40 eV. Within 1.5 eV of the Fermi level it is lowest (0.36) at the Fermi level."]}, "run_times": {"this_property": ["Our DFT code, r²SCAN single point with density of states (6 atoms, 484 k-points, 3,200-point k-mesh for the density of states): 63 s on 4 vCPUs (AMD EPYC)."]}}